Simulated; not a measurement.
{"formula": "Li5BrO6", "space_group": "C2/m", "property": "orbital make-up of the electronic states", "method": {"name": "r²SCAN, with Löwdin's projections of the states", "program": "our DFT code", "known_error": "In our tests on 61 crystals, our DFT code and VASP agreed within 0.05 eV on a centre and 1 point on a share nine times in ten, but another choice of orbitals often changes a share by 10 to 60% of itself, and typically moves a centre by 0.1 eV, or by 0.3 for an early metal's d and 0.7 for a metal's p."}, "notes": ["Our DFT code projects the states on free atoms' orbitals, made orthogonal by Löwdin's method, and our own script averages over energy, so counts and shares are approximate.", "A shell's centre is the mean energy of the middle 80% of its filled states, over all its element's atoms, and its marks are the means around their 10% and 90% points. Its count includes its share of the bonds, so a formally empty shell has one too.", "What a shell has below the lowest energy that is counted, as in the 2s bands of N, O and F, is left out, so its count can be short.", "Energies are from the valence-band top, and states are counted down to −12 eV. A shell may have gaps between its marks, so its centre is a mean and needn't be a level. Weight in a distant band can pull a mark far out, and the centre too.", "The shares of the highest filled and the lowest empty state are means over any states that are degenerate with them. Those within 0.3 eV can differ, since a flatter band nearby can outweigh that state.", "The rest of the states lies in shells that aren't named, such as most elements' outer s, or in no orbital, as between the atoms. Most metals' empty p shells aren't projected on, so their neighbours' counts and shares take in part of that weight.", "These states are calculated without spin–orbit coupling, which would split Br 4p.", "The remaining notes are on the crystal's structure and ground state.", "The gap in r²SCAN is typically 20 to 30% too narrow, by our tests."], "structure": {"cell": {"a": 5.034, "b": 8.633, "c": 4.971, "beta": 110.81}, "sites": [["Li", "2a", 0, 0, 0], ["Li", "4g", 0, 0.3396, 0], ["Li", "4h", 0, 0.1671, 0.5], ["Br", "2d", 0, 0.5, 0.5], ["O", "4i", 0.2816, 0, 0.7133], ["O", "8j", 0.2209, 0.3534, 0.7302]], "relaxed_in": "r²SCAN", "starting_structure": "a guess, made by putting other elements into another crystal's structure, and relaxing or resizing it with learned potentials"}, "values": {"filled_shells": {"Br 4p": {"electrons_per_atom": 1.7, "centre_eV": -7.05, "lower_mark_eV": -7.3, "upper_mark_eV": -6.8}, "O 2p": {"electrons_per_atom": 5.0, "centre_eV": -2.07, "lower_mark_eV": -5.6, "upper_mark_eV": -0.4}}, "shares_within_0.3_eV_of_the_valence_band_top_percent": {"O 2p": 99, "the rest": 1}, "shares_within_0.3_eV_of_the_conduction_band_bottom_percent": {"O 2p": 65, "the rest": 34}, "shares_of_the_highest_filled_state_percent": {"O 2p": 99, "the rest": 1}, "shares_of_the_lowest_empty_state_percent": {"O 2p": 61, "the rest": 39}}, "ground_state": {"method": "r²SCAN", "program": "our DFT code", "energy_above_hull_meV_per_atom": 0, "magnetic_order": "none"}, "run_times": {"this_property": ["Our DFT code, r²SCAN single point with density of states (12 atoms, 6×6×6 k-mesh, 2,352-point k-mesh for the density of states): 9 s on 16 vCPUs (AMD EPYC)."]}}